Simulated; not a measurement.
{"reaction": "GaF3 + SiH2I2 → GaF2I + SiH2FI", "what": "Exchange of ligands in the gas: F on Ga changes places with I on the Si of SiH2I2.", "about": "One reaction of two uncharged molecules in the gas. The first is a precursor for atomic layer or chemical vapour deposition, a fragment of one or the product of its earlier exchanges, and the other a co-reactant, etchant, by-product or radical that it may meet. Such reactions run where doses overlap, and are only analogues of those on a surface. The reaction was listed by rule, so the same pair may react faster in another way, and its molecules may never have been made. Each is taken as a monomer, though some, such as BH3 and many of Al's, dimerise. Formulas show which atoms are joined, and no multiple bonds.", "method": {"program": "PySCF 2.15.1, in Gaussian basis sets with density fitting. Elements beyond Kr have scalar-relativistic core potentials, and lighter ones no relativity.", "search": "The learned potential OrbMol-v2 searched each molecule's shapes, conformers and spins. It sought the path from random guesses with the bonds half made, and by drawing the free molecules together, and followed each saddle down on both sides. Isomers of one complex are taken to interconvert freely.", "structures": "The lowest few forms of each molecule and the lowest path's saddles were relaxed in ωB97X-D3(BJ), in def2-TZVP with def2-SVP on C and H. So were that path's intermediates, and the reactants' complex and the deepest one where the potential binds them by over 34 kJ/mol, in one whole spin. That functional also gave the harmonic vibrations (by finite differences), the dipoles, the Mayer bond orders and the Hirshfeld charges, whose free atoms are spherical, spin-restricted Hartree–Fock ones.", "energies": "Single points on those structures in def2-TZVPD, with no counterpoise correction. ωB97M-V is the main method, and each molecule has the spin that is lowest in it. Open shells are unrestricted, and so is a singlet saddle, pair's complex or molecule with a partly filled d shell, where ωB97X-D3(BJ) finds that lower. Those states were tested for stability only in that functional, from which the others start. The d⁰ molecules of Cr, Ru and Os were tested too, unless a doubt says otherwise, but are taken as open shells only where all four functionals prefer that by 8 kJ/mol or more, since exact exchange favours it. Other singlet molecules are restricted and untested. r²SCAN has no exact exchange, and usually puts barriers too low. Spin–orbit coupling is left out, but for the levels of free O, OH and halogen atoms, which are from separate first-order PBE0 runs in our DFT code.", "CCSD(T)": "On restricted Hartree–Fock orbitals with a frozen core, in def2-TZVPP, plus MP2's change on going to def2-QZVPP. It isn't extrapolated to a complete basis. Transition metals' outer s and p shells, and the d shells of Ga to Br and In to I, are correlated in these valence bases with no counterpoise correction, which overbinds their saddles and complexes (by up to 26 kJ/mol, or 39%, in a few tests in MP2).", "thermal_terms": "Ideal gases at 1 bar, of rigid rotors with unscaled harmonic vibrations, each in one conformer. The entropy of modes under about 100 cm⁻¹ is damped by Grimme's formula. All the methods share these terms.", "rates": "Transition-state theory from the free reactants over each saddle, with Eckart's tunnelling. That is in series with their meeting, as hard spheres 5 Å across, and with the products' parting, by detailed balance with such a meeting (or for a single product, with its falling apart at kT/h). They're forward rates, in the limit of high pressure, with any complex in a steady state. An error of 10 kJ/mol changes one eightfold at 300 °C. The shared entropies' error can be tenfold too, and isn't in the spread."}, "known_errors": ["Against measurements on small molecules, ωB97M-V missed three of our five marks. Its reaction enthalpies are off by 7 kJ/mol on average (8%) in 27 cases with no transition metal, which passed, and by 20 (24%) in 14 with one, which missed. Its 16 rates of abstraction are off threefold on average, which passed. Its 12 other rates are off twentyfold, and their changes between like cases by 106%, which missed. The worst are its only two of transition metals: Ti(NMe2)4 with NH3 is ten million times too slow, for no known reason, and Fe(CO)4 with H2, which changes spin, 20,000 times too fast. Its 20 activation energies are off by 7 kJ/mol (42%), which missed. In that order CCSD(T), which lacks that Ti case, is off by 6%, 16%, elevenfold, eightfold and 21%. Four more cases have no calculated rate. Nearly all the rates are of silanes and germanes, and none is of Mo, W, Ru, Rh or Ir, nor of an exchange between centres, a silylation, an addition to an oxo or a transfer of O.", "In 47 random cases with a rate, most of them small, a separate search from other random starts gave one over ten times higher in 1 (2%), by 300,000 times, and over ten times lower in 2.", "DFT refines only the potential's lowest saddle for a stage, unless that fails. "], "molecules": {"GaF3": {"spin": "singlet", "reacting_bonds": ["Ga–F 1.73 Å, order 1.06"], "charges_e": ["Ga +0.83"], "dipole_D": 0.02, "symmetry_number": 6}, "SiH2I2": {"spin": "singlet", "reacting_bonds": ["Si–I 2.41 Å, order 1.18"], "charges_e": ["Si +0.24"], "dipole_D": 0.84, "symmetry_number": 2}, "GaF2I": {"spin": "singlet", "reacting_bonds": ["Ga–I 2.41 Å, order 1.22"], "charges_e": ["Ga +0.63"], "dipole_D": 2.1, "symmetry_number": 2}, "SiH2FI": {"spin": "singlet", "reacting_bonds": ["Si–F 1.60 Å, order 1.11"], "charges_e": ["Si +0.39"], "dipole_D": 1.24, "symmetry_number": 1}}, "reaction_enthalpy_at_298_K_kJ_mol": {"ωB97M-V": -106.2, "PW6B95-D3(BJ)": -104.4, "PBE0-D3(BJ)": -99.2, "r²SCAN-D4": -105.5, "CCSD(T)": -104.7, "range": "7.0 kJ/mol, 7% of their mean size", "signs": "agree"}, "of_which_zero_point_kJ_mol": 1.6, "reaction_entropy_at_298_K_J_mol_K": 14.9, "ωB97M-V_reaction_free_energy_at_1_bar_kJ_mol": {"100 °C": -111.8, "200 °C": -113.3, "300 °C": -114.9, "400 °C": -116.4}, "paths": [{"whole_spin": "singlet", "tries": 192, "path": "The lowest found. A lower one may exist.", "stages": [{"saddle_between": "the reactants' complex and the products' complex, by descents in DFT", "imaginary_mode_cm-1": "137i", "enthalpy_over_the_free_reactants_at_298_K_kJ_mol": {"ωB97M-V": -43.1, "PW6B95-D3(BJ)": -47.4, "PBE0-D3(BJ)": -43.4, "r²SCAN-D4": -48.9, "CCSD(T)": -40.2, "range": "8.7 kJ/mol, 20% of their mean size", "signs": "agree"}, "of_which_zero_point_kJ_mol": 3.5, "entropy_at_298_K_J_mol_K": -163.8, "parting": ["Ga–F 1.94 Å, order 0.46", "Si–I 2.76 Å, order 0.64"], "forming": ["Ga–I 2.51 Å, order 0.78", "Si–F 1.82 Å, order 0.61"], "charge_on_the_first_reactants_atoms_e": -0.16, "structure_Å": "Ga 0.00 0.00 0.00; F -1.61 0.63 0.21; F 0.38 0.07 -1.90; F 1.35 0.76 0.80; I 1.06 -3.69 -3.68; Si 1.02 -1.38 -2.80; H 2.42 -1.10 -2.48; H 0.40 -0.77 -3.99; I 0.21 -2.47 -0.40"}], "lowest_complexes_found": [{"what": "the products' complex", "enthalpy_over_the_free_reactants_at_298_K_kJ_mol": {"ωB97M-V": -161.0, "PW6B95-D3(BJ)": -159.8, "PBE0-D3(BJ)": -153.6, "r²SCAN-D4": -160.8, "range": "7.4 kJ/mol, 5% of their mean size", "signs": "agree"}, "entropy_at_298_K_J_mol_K": -147.0, "parting": ["Ga–F 4.82 Å, order 0.00", "Si–I 5.20 Å, order 0.00"], "forming": ["Ga–I 2.44 Å, order 1.16", "Si–F 1.61 Å, order 1.06"], "other_bonds_between_the_two": ["Ga–I 2.65 Å, order 0.52", "F–Si 2.25 Å, order 0.25"], "charge_on_the_first_reactants_atoms_e": -0.3}, {"what": "the reactants' complex", "enthalpy_over_the_free_reactants_at_298_K_kJ_mol": {"ωB97M-V": -60.8, "PW6B95-D3(BJ)": -62.0, "PBE0-D3(BJ)": -61.6, "r²SCAN-D4": -65.5, "range": "4.7 kJ/mol, 8% of their mean size", "signs": "agree"}, "entropy_at_298_K_J_mol_K": -150.8, "parting": ["Ga–F 1.78 Å, order 0.87", "Si–I 2.48 Å, order 0.98"], "forming": ["Ga–I 2.69 Å, order 0.45", "Si–F 2.75 Å, order 0.08"], "charge_on_the_first_reactants_atoms_e": -0.31}]}], "rates": {"°C": [100, 200, 300, 400], "log10_rate_constant_cm3_per_molecule_and_s": {"ωB97M-V": [-9.7, -10.3, -10.9, -11.4], "PW6B95-D3(BJ)": [-9.7, -9.9, -10.5, -11.1], "PBE0-D3(BJ)": [-9.7, -10.2, -10.9, -11.4], "r²SCAN-D4": [-9.6, -9.9, -10.4, -10.9], "CCSD(T)": [-9.8, -10.5, -11.2, -11.6], "range": [0.2, 0.6, 0.8, 0.7]}, "ωB97M-V_log10_chance_per_collision": [-0.1, -0.7, -1.4, -1.9], "ωB97M-V_limited_at_300_°C_by": "a saddle", "ωB97M-V_tunnelling_factor_at_the_highest_saddle": [1.0, 1.0, 1.0, 1.0]}, "doubts": ["Some of these results are doubtful; see the notes after them."], "notes_on_the_results": {"doubts": ["Its highest saddle lies below the free reactants in electronic energy, where transition-state theory overstates the rate. No barrier was sought on the way into the complex before it."]}, "run_times": ["search over shapes, conformers and spins, with the learned potential OrbMol-v2, 4 runs (4 to 5 atoms): 8 to 18 s each on 4 vCPUs (AMD EPYC, Intel Xeon).", "ωB97X-D3(BJ) relaxations and vibrations, and single points in four functionals, in PySCF, 3 runs (4 to 5 atoms): 83 to 118 s each on 4 vCPUs (AMD EPYC, Intel Xeon).", "ωB97X-D3(BJ) relaxations and vibrations, and single points in four functionals, in PySCF (4 atoms): 75 s on 8 vCPUs (AMD EPYC).", "search for a reaction's path, with the learned potential OrbMol-v2, 2 runs (9 atoms): 108 to 177 s each on 16 vCPUs (Intel Xeon).", "ωB97X-D3(BJ) saddle search and vibrations, and single points in four functionals, in PySCF (9 atoms): 1,814 s on 8 vCPUs (AMD EPYC).", "ωB97X-D3(BJ) relaxation of a complex, its vibrations, and single points in four functionals, in PySCF, 2 runs (9 atoms): 974 to 1,060 s each on 8 vCPUs (AMD EPYC).", "CCSD(T) in a triple-zeta basis, and MP2 in that and a quadruple-zeta one, in PySCF (9 atoms): 2,808 s on 16 vCPUs (AMD EPYC).", "CCSD(T) in a triple-zeta basis, and MP2 in that and a quadruple-zeta one, in PySCF, 2 runs (4 to 5 atoms): 91 to 98 s each on 4 vCPUs (AMD EPYC, Intel Xeon).", "CCSD(T) in a triple-zeta basis, and MP2 in that and a quadruple-zeta one, in PySCF, 2 runs (4 to 5 atoms): 89 to 122 s each on 8 vCPUs (AMD EPYC)."]}